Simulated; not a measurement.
{"material": "Imm2 Cu₂GeTe₃(010) on P6₃mc CdS(11-20)", "family": "metals on semiconductors and insulators", "design": {"substrate": "CdS", "film": "Cu2GeTe3", "fit": 1}, "method": "One abrupt interface between two stoichiometric slabs in vacuum, at 0 K, with the film strained to the substrate. Indices are on the axes of each space group's standard setting. Each crystal was relaxed beforehand in r²SCAN+rVV10 in VASP. The learned potential PET-MAD ranked its faces and endings, and with D3 chose the arrangement, and but for magnetic metals and some other magnets set the film's thinning and inner displacements and each slab's far face, which DFT holds as they are. r²SCAN+rVV10 in our DFT code (PAW, 480 eV, dipole correction) relaxed up to 6 Å on each side of the interface, and the same atoms of each slab alone, for up to three pairs of endings. The values are those of the pair with the highest work of separation less the cost of its two cuts, which is the potential's less what the bare slabs gain in DFT. Band edges are those of the unstrained bulk crystals in HSE06, plus any spin–orbit shift from r²SCAN in VASP, lined up by the atoms' potentials in each slab's middle, and followed to the interface along any field there.", "check_against_measurements": {"summary": "The barriers were compared with published measurements on 249 pairs, whatever face was measured and with a pair's two barriers related by its measured gap, and were 0.45 eV off for electrons and 0.53 for holes (root mean square), with the largest misses on wide gaps. Their differences between two substrates under one metal beat predicting none, though for electrons only narrowly without the gaps of over 5 eV, but those between two metals on one substrate didn't: they were 0.44 eV off against 0.38, though 70% of those measured at 0.2 eV or more had the right sign. The works were compared with those of 62 pairs, mostly from liquid drops on ceramics or glass and then raised by 28% (the median by which the solid metals' calculated surface energies exceed their liquids' measured surface tensions), and were 0.76 J/m² too high on average, most of all on nitrides, SiC and diamond, and their differences were worse than predicting none (1.04 against 0.54 J/m²). The dipole is unchecked. Where two metals' barriers were calculated to differ by 0.65 eV or more, the measured difference was typically a third of that, so a ranking of metals is the calculation's, and may not hold in real contacts. The 25 electron barriers that were calculated at 0.6 eV or less, with 1.5 eV or more for holes, were 0.5 eV too low on average. About a fifth of the library was added after this comparison: most of its magnets, ordered alloys and semimetals, every crystal of over 24 atoms, and those with Pr, Nd or a noble gas. Eleven electron barriers with those metals, seven of them Cr's, were then 0.77 eV off, or 0.43 without Cr on BN, which was 2.2 eV too low. Three more were stopped unfinished.", "properties": {"electron barrier": {"bar": "missed, with an error in a change of substrate of 0.63 eV, against a bar of 0.40 and 1.31 for predicting no change", "least_change_taken_as_resolved": "0.65 eV"}, "hole barrier": {"bar": "missed, with an error in a change of substrate of 0.80 eV, against a bar of 0.40 and 1.71 for predicting no change", "least_change_taken_as_resolved": "0.8 eV"}}, "failed": {"a barrier's change between two metals on one substrate": "an error of 0.44 eV, against a bar of 0.40 and 0.38 for predicting no change", "work of separation": "an error in a change of 1.04 J/m², against a bar of 0.45 and 0.54 for predicting no change"}}, "known_limit": "Against measurements of liquid metals on crystals with a gap, this method's works of separation did worse than predicting no change. They are those of ideal, clean faces, and can be many times the measured ones, above all on diamond, SiC and nitrides.", "warnings": ["Nothing tests how far the two crystals would react in time, or whether this interface could be grown. Other faces, endings or oxygen contents can give very different values."], "substrate": {"formula": "CdS", "space_group": "P6_3mc", "lattice_lengths_A": [4.149, 4.149, 6.761], "face": "(11-20)", "cells_in_the_ending": 1, "outer_planes_before_relaxing": "Cd₂S₂, Cd₂S₂ at 2.1 Å", "on_the_relaxed_bare_face": "each element's outermost atom lies at a depth of 0.0 Å for S and 0.6 Å for Cd", "hse06_gap_eV": 2.19, "r2scan_rvv10_gap_without_spin_orbit_coupling_eV": 1.59, "spin_orbit_coupling_included": true, "bare_ionisation_energy_eV": 6.67, "bare_electron_affinity_eV": 4.48}, "film": {"formula": "Cu2GeTe3", "space_group": "Imm2", "lattice_lengths_A": [4.28, 12.592, 5.886], "face": "(010)", "cells_in_the_ending": 1, "outer_planes_before_relaxing": "CuTe, GeTe at 2.2 Å", "on_the_relaxed_bare_face": "each element's outermost atom lies at a depth of 0.0 Å for Te, 0.7 Å for Cu and 2.3 Å for Ge", "note": "The lattice lengths are the unstrained crystal's, and the bare levels the strained film's.", "bare_work_function_eV": 4.49}, "fit": "6 cells of Cu₂GeTe₃(010) on 3 of CdS(11-20), with [10-1] along [1-100], in 145.8 Å² and 180 atoms; the film is strained by −0.4% and −3.2% in the plane and +1.4% along its normal", "values": {"electron_barrier_eV": 0.4, "hole_barrier_eV": 1.79, "work_of_separation_J_per_m2": 0.35, "shortest_distance_across_A": 2.26, "interface_dipole_eV": -0.39}, "standard_errors": {}, "definitions": {"electron_barrier_eV": "The substrate's conduction edge less the Fermi level.", "hole_barrier_eV": "The Fermi level less the substrate's valence edge.", "work_of_separation_J_per_m2": "The energy to part the interface into two relaxed slabs, with the film still strained.", "shortest_distance_across_A": "The shortest distance between an atom of the substrate and one of the film.", "interface_dipole_eV": "How far joining raises the film's levels against the substrate's, from where a common vacuum level puts them."}, "search": ["the learned potential PET-MAD, with D3's dispersion, relaxed 32 placings, and has a work of separation of 0.40 J/m² for this one", "CdS ends, before relaxing and in one cell of its face, in Cd₂S₂, Cd₂S₂ at 2.1 Å", "Cu₂GeTe₃ ends, before relaxing and in one cell of its face, in CuTe, GeTe at 2.2 Å"], "other_endings": [], "bonding": "shortest distance across 2.26 Å (Cu–S, the film's atom first); contacts within 1.17 times their covalent radii and 0.7 Å of both atoms' shortest: Cu–S 2.7 per nm² at 2.26–2.37 Å, Te–Cd 2.7 per nm² at 2.86–2.93 Å, Cu–Cd 0.7 per nm² at 2.88 Å", "structure": {"cell_A": [[0.0, 7.187, 0.0], [-20.282, 0.0, 0.0], [0.0, 0.0, 43.2]], "symbols": "Cd Cd S S Cd Cd S S Cd Cd S S Cd Cd S S Cd Cd S S Cd Cd S S Cd Cd S S Cd Cd S S Cd Cd S S Cd Cd S S Cd Cd S S Cd Cd S S Cd Cd S S Cd Cd S S Cd Cd S S Cd Cd S S Cd Cd S S Cd Cd S S Cd Cd S S Cd Cd S S Cd Cd S S Cd Cd S S Cd Cd S S Cd Cd S S Cd Cd S S Cd Cd S S Cd Cd S S Te Cu Ge Te Cu Te Te Cu Ge Te Cu Te Te Cu Ge Te Cu Te Te Cu Ge Te Cu Te Te Cu Ge Te Cu Te Te Cu Ge Te Cu Te Te Cu Ge Te Cu Te Te Cu Ge Te Cu Te Te Cu Ge Te Cu Te Te Cu Ge Te Cu Te Te Cu Ge Te Cu Te Te Cu Ge Te Cu Te", "substrate_atoms": 108, "positions_from_the_learned_potential_A": [[-13.85, 4.38, 7.29], [-10.47, 2.8, 7.29], [-9.4, 4.92, 6.68], [-12.78, 2.27, 6.67], [-13.53, 1.17, 8.79], [-10.15, 6.02, 8.8], [-9.33, 1.24, 8.89], [-12.72, 5.95, 8.89], [-13.54, 4.77, 10.99], [-10.16, 2.42, 10.99], [-9.33, 4.81, 10.92], [-12.71, 2.37, 10.92], [-13.52, 1.2, 13.01], [-10.14, 5.99, 13.01], [-9.3, 1.2, 13.01], [-12.68, 5.99, 13.01], [-13.52, 4.79, 15.09], [-10.14, 2.4, 15.09], [-9.3, 4.79, 15.09], [-12.68, 2.4, 15.09], [-13.52, 1.2, 17.16], [-10.14, 5.99, 17.16], [-9.3, 1.2, 17.16], [-12.68, 5.99, 17.16], [-13.48, 4.66, 19.19], [-10.14, 2.36, 19.24], [-9.36, 4.78, 19.26], [-12.68, 2.22, 19.34], [-13.44, 0.83, 21.34], [-10.18, 5.96, 21.36], [-9.28, 1.16, 21.32], [-12.7, 5.57, 21.44], [-13.64, 4.07, 23.35], [-10.29, 2.37, 23.25], [-9.29, 4.77, 23.41], [-12.69, 1.69, 23.6], [-7.09, 4.38, 7.29], [-3.71, 2.8, 7.29], [-2.64, 4.92, 6.68], [-6.02, 2.27, 6.67], [-6.77, 1.17, 8.79], [-3.39, 6.02, 8.8], [-2.57, 1.24, 8.89], [-5.96, 5.95, 8.89], [-6.78, 4.77, 10.99], [-3.4, 2.42, 10.99], [-2.57, 4.81, 10.92], [-5.95, 2.37, 10.92], [-6.76, 1.2, 13.01], [-3.38, 5.99, 13.01], [-2.54, 1.2, 13.01], [-5.92, 5.99, 13.01], [-6.76, 4.79, 15.09], [-3.38, 2.4, 15.09], [-2.54, 4.79, 15.09], [-5.92, 2.4, 15.09], [-6.76, 1.2, 17.16], [-3.38, 5.99, 17.16], [-2.54, 1.2, 17.16], [-5.92, 5.99, 17.16], [-6.83, 4.87, 19.24], [-3.44, 2.59, 19.08], [-2.52, 4.96, 19.3], [-5.97, 2.48, 19.23], [-6.73, 1.42, 21.42], [-3.54, 6.44, 21.09], [-2.64, 1.63, 21.3], [-6.02, 6.16, 21.3], [-6.79, 4.98, 23.42], [-3.34, 3.19, 23.19], [-2.56, 5.69, 23.29], [-5.78, 2.65, 23.46], [-0.33, 4.38, 7.29], [-17.23, 2.8, 7.29], [-16.16, 4.92, 6.68], [-19.54, 2.27, 6.67], [-0.01, 1.17, 8.79], [-16.91, 6.02, 8.8], [-16.1, 1.24, 8.89], [-19.48, 5.95, 8.89], [-0.02, 4.77, 10.99], [-16.93, 2.42, 10.99], [-16.09, 4.81, 10.92], [-19.47, 2.37, 10.92], [-20.28, 1.2, 13.01], [-16.9, 5.99, 13.01], [-16.06, 1.2, 13.01], [-19.44, 5.99, 13.01], [-20.28, 4.79, 15.09], [-16.9, 2.4, 15.09], [-16.06, 4.79, 15.09], [-19.44, 2.4, 15.09], [-20.28, 1.2, 17.16], [-16.9, 5.99, 17.16], [-16.06, 1.2, 17.16], [-19.44, 5.99, 17.16], [-20.24, 4.86, 19.24], [-16.86, 2.3, 19.26], [-16.03, 4.69, 19.21], [-19.39, 2.5, 19.09], [-0.16, 1.31, 21.05], [-16.75, 5.65, 21.45], [-16.0, 0.9, 21.23], [-19.27, 6.27, 21.12], [-0.26, 5.0, 22.79], [-17.05, 2.27, 22.97], [-16.09, 4.43, 23.54], [-19.51, 2.79, 22.82], [-19.21, 5.44, 36.53], [-20.2, 0.43, 35.82], [-19.86, 4.5, 34.23], [-19.14, 1.93, 34.15], [-19.96, 0.78, 32.04], [-19.1, 5.61, 31.99], [-19.09, 1.91, 29.97], [-19.9, 4.28, 29.99], [-19.89, 0.76, 27.78], [-19.04, 5.44, 27.89], [-19.99, 3.83, 26.27], [-2.2, 3.88, 25.86], [-2.31, 0.65, 36.53], [-3.3, 2.83, 35.82], [-2.96, 6.9, 34.23], [-2.24, 4.33, 34.15], [-3.06, 3.18, 32.04], [-2.19, 0.82, 31.99], [-2.13, 4.28, 30.02], [-3.04, 6.65, 29.98], [-3.0, 2.86, 28.04], [-2.27, 0.31, 27.7], [-3.15, 6.19, 25.55], [-5.63, 6.61, 25.53], [-9.07, 5.44, 36.53], [-10.06, 0.43, 35.82], [-9.72, 4.5, 34.23], [-9.0, 1.93, 34.15], [-9.82, 0.78, 32.04], [-8.95, 5.61, 31.99], [-8.97, 2.06, 30.04], [-9.85, 4.42, 29.92], [-9.75, 0.92, 27.87], [-9.03, 5.52, 27.77], [-9.84, 4.47, 25.59], [-12.31, 5.03, 25.71], [-5.69, 3.05, 36.53], [-6.68, 5.23, 35.82], [-6.34, 2.11, 34.23], [-5.62, 6.72, 34.15], [-6.44, 5.57, 32.04], [-5.57, 3.21, 31.99], [-5.56, 6.74, 29.96], [-6.45, 1.92, 29.96], [-6.36, 5.54, 27.79], [-5.64, 2.93, 27.78], [-6.32, 1.89, 25.51], [-8.87, 2.07, 25.76], [-12.45, 0.65, 36.53], [-13.44, 2.83, 35.82], [-13.1, 6.9, 34.23], [-12.38, 4.33, 34.15], [-13.2, 3.18, 32.04], [-12.33, 0.82, 31.99], [-12.37, 4.56, 30.02], [-13.2, 6.95, 29.83], [-13.11, 3.59, 27.75], [-12.41, 1.01, 27.74], [-13.18, 0.37, 25.39], [-15.69, 7.17, 25.53], [-15.83, 3.05, 36.53], [-16.82, 5.23, 35.82], [-16.48, 2.11, 34.23], [-15.76, 6.72, 34.15], [-16.58, 5.57, 32.04], [-15.71, 3.21, 31.99], [-15.71, 6.92, 30.01], [-16.57, 2.11, 29.85], [-16.42, 5.95, 27.72], [-15.79, 3.37, 27.74], [-16.96, 2.11, 25.9], [-19.38, 1.6, 25.38]], "relaxed_positions_A": [[-13.85, 4.38, 7.29], [-10.47, 2.8, 7.29], [-9.4, 4.92, 6.68], [-12.78, 2.27, 6.67], [-13.53, 1.17, 8.79], [-10.15, 6.02, 8.8], [-9.33, 1.24, 8.89], [-12.72, 5.95, 8.89], [-13.54, 4.77, 10.99], [-10.16, 2.42, 10.99], [-9.33, 4.81, 10.92], [-12.71, 2.37, 10.92], [-13.52, 1.2, 13.01], [-10.14, 5.99, 13.01], [-9.3, 1.2, 13.01], [-12.68, 5.99, 13.01], [-13.52, 4.79, 15.09], [-10.14, 2.4, 15.09], [-9.3, 4.79, 15.09], [-12.68, 2.4, 15.09], [-13.52, 1.2, 17.16], [-10.14, 5.99, 17.16], [-9.3, 1.2, 17.16], [-12.68, 5.99, 17.16], [-13.49, 4.66, 19.2], [-10.14, 2.38, 19.24], [-9.36, 4.79, 19.26], [-12.68, 2.22, 19.33], [-13.46, 0.82, 21.33], [-10.18, 5.97, 21.38], [-9.27, 1.16, 21.29], [-12.7, 5.58, 21.43], [-13.61, 4.1, 23.38], [-10.27, 2.37, 23.25], [-9.28, 4.76, 23.4], [-12.67, 1.7, 23.57], [-7.09, 4.38, 7.29], [-3.71, 2.8, 7.29], [-2.64, 4.92, 6.68], [-6.02, 2.27, 6.67], [-6.77, 1.17, 8.79], [-3.39, 6.02, 8.8], [-2.57, 1.24, 8.89], [-5.96, 5.95, 8.89], [-6.78, 4.77, 10.99], [-3.4, 2.42, 10.99], [-2.57, 4.81, 10.92], [-5.95, 2.37, 10.92], [-6.76, 1.2, 13.01], [-3.38, 5.99, 13.01], [-2.54, 1.2, 13.01], [-5.92, 5.99, 13.01], [-6.76, 4.79, 15.09], [-3.38, 2.4, 15.09], [-2.54, 4.79, 15.09], [-5.92, 2.4, 15.09], [-6.76, 1.2, 17.16], [-3.38, 5.99, 17.16], [-2.54, 1.2, 17.16], [-5.92, 5.99, 17.16], [-6.83, 4.87, 19.25], [-3.42, 2.6, 19.1], [-2.51, 4.98, 19.3], [-5.96, 2.48, 19.23], [-6.73, 1.42, 21.42], [-3.53, 6.48, 21.09], [-2.61, 1.66, 21.31], [-6.01, 6.16, 21.28], [-6.77, 4.98, 23.43], [-3.33, 3.19, 23.23], [-2.57, 5.72, 23.29], [-5.78, 2.65, 23.45], [-0.33, 4.38, 7.29], [-17.23, 2.8, 7.29], [-16.16, 4.92, 6.68], [-19.54, 2.27, 6.67], [-0.01, 1.17, 8.79], [-16.91, 6.02, 8.8], [-16.1, 1.24, 8.89], [-19.48, 5.95, 8.89], [-0.02, 4.77, 10.99], [-16.93, 2.42, 10.99], [-16.09, 4.81, 10.92], [-19.47, 2.37, 10.92], [-20.28, 1.2, 13.01], [-16.9, 5.99, 13.01], [-16.06, 1.2, 13.01], [-19.44, 5.99, 13.01], [-20.28, 4.79, 15.09], [-16.9, 2.4, 15.09], [-16.06, 4.79, 15.09], [-19.44, 2.4, 15.09], [-20.28, 1.2, 17.16], [-16.9, 5.99, 17.16], [-16.06, 1.2, 17.16], [-19.44, 5.99, 17.16], [-20.24, 4.87, 19.26], [-16.88, 2.3, 19.28], [-16.04, 4.69, 19.21], [-19.41, 2.51, 19.09], [-0.13, 1.34, 21.1], [-16.78, 5.63, 21.47], [-16.01, 0.87, 21.21], [-19.29, 6.27, 21.15], [-0.26, 5.01, 22.88], [-16.96, 2.2, 23.06], [-16.07, 4.42, 23.55], [-19.4, 2.85, 22.81], [-19.21, 5.43, 36.5], [-20.2, 0.42, 35.8], [-19.86, 4.49, 34.2], [-19.14, 1.91, 34.12], [-19.96, 0.76, 32.02], [-19.09, 5.59, 31.96], [-19.07, 1.91, 29.98], [-19.91, 4.27, 29.97], [-19.89, 0.73, 27.82], [-19.04, 5.4, 27.86], [-20.07, 3.86, 26.24], [-2.26, 3.93, 25.87], [-2.3, 0.63, 36.5], [-3.3, 2.81, 35.8], [-2.96, 6.88, 34.2], [-2.24, 4.31, 34.12], [-3.06, 3.16, 32.02], [-2.19, 0.8, 31.96], [-2.14, 4.29, 30.02], [-3.05, 6.65, 29.96], [-3.0, 2.85, 28.04], [-2.28, 0.3, 27.7], [-3.13, 6.26, 25.53], [-5.63, 6.62, 25.52], [-9.06, 5.43, 36.5], [-10.06, 0.42, 35.8], [-9.72, 4.49, 34.2], [-9.0, 1.91, 34.12], [-9.82, 0.76, 32.02], [-8.95, 5.59, 31.96], [-8.97, 2.05, 30.04], [-9.86, 4.41, 29.9], [-9.75, 0.89, 27.87], [-9.01, 5.48, 27.77], [-9.82, 4.47, 25.59], [-12.28, 5.01, 25.74], [-5.68, 3.03, 36.5], [-6.68, 5.21, 35.8], [-6.34, 2.09, 34.2], [-5.62, 6.7, 34.12], [-6.44, 5.55, 32.02], [-5.57, 3.19, 31.96], [-5.57, 6.74, 29.97], [-6.47, 1.92, 29.95], [-6.34, 5.54, 27.79], [-5.64, 2.91, 27.77], [-6.33, 1.89, 25.52], [-8.87, 2.06, 25.76], [-12.45, 0.63, 36.5], [-13.44, 2.81, 35.8], [-13.1, 6.88, 34.2], [-12.38, 4.31, 34.12], [-13.2, 3.16, 32.02], [-12.33, 0.8, 31.96], [-12.37, 4.53, 30.01], [-13.2, 6.91, 29.82], [-13.1, 3.55, 27.74], [-12.41, 0.94, 27.73], [-13.15, 0.42, 25.37], [-15.64, 7.15, 25.48], [-15.83, 3.03, 36.5], [-16.82, 5.21, 35.8], [-16.48, 2.09, 34.2], [-15.76, 6.7, 34.12], [-16.58, 5.55, 32.02], [-15.71, 3.19, 31.96], [-15.72, 6.9, 29.99], [-16.55, 2.08, 29.82], [-16.41, 5.93, 27.68], [-15.79, 3.33, 27.73], [-16.96, 2.03, 25.94], [-19.4, 1.6, 25.43]], "largest_force_eV_per_A": 0.026}, "run_times": ["structure search with the learned potential PET-MAD and D3 (180 atoms): 199 s on 16 vCPUs (Intel Xeon).", "r²SCAN+rVV10 potentials and edges of a bulk crystal in our DFT code (4 atoms): 5 s on 16 vCPUs (Intel Xeon).", "HSE06 band edges of a bulk crystal in our DFT code (4 atoms): 23 s on 16 vCPUs (Intel Xeon).", "r²SCAN+rVV10 relaxation of a slab in our DFT code, 3 runs (72 to 180 atoms): 71 to 642 s each on 16 vCPUs (AMD EPYC).", "r²SCAN+rVV10 single point of a slab in our DFT code (180 atoms): 452 s on 60 vCPUs (Intel Xeon).", "r²SCAN+rVV10 single point of a slab in our DFT code, 2 runs (72 to 108 atoms): 151 to 174 s each on 16 vCPUs (AMD EPYC)."]}